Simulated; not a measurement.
{"material": "P-3m1 Ti₂O(10-10) on Cm AlGa₃N₄(010) [wurtzite (11-20)]", "family": "metals on semiconductors and insulators", "design": {"substrate": "AlGa3N4", "film": "Ti2O", "fit": 1}, "method": "One abrupt interface between two stoichiometric slabs in vacuum, at 0 K, with the film strained to the substrate. Indices are on the axes of each space group's standard setting. Each crystal was relaxed beforehand in r²SCAN+rVV10 in VASP. The learned potential PET-MAD ranked its faces and endings, and with D3 chose the arrangement, and but for magnetic metals and some other magnets set the film's thinning and inner displacements and each slab's far face, which DFT holds as they are. r²SCAN+rVV10 in our DFT code (PAW, 480 eV, dipole correction) relaxed up to 6 Å on each side of the interface, and the same atoms of each slab alone, for up to three pairs of endings. The values are those of the pair with the highest work of separation less the cost of its two cuts, which is the potential's less what the bare slabs gain in DFT. Band edges are those of the unstrained bulk crystals in HSE06, plus any spin–orbit shift from r²SCAN in VASP, lined up by the atoms' potentials in each slab's middle, and followed to the interface along any field there.", "check_against_measurements": {"summary": "The barriers were compared with published measurements on 249 pairs, whatever face was measured and with a pair's two barriers related by its measured gap, and were 0.45 eV off for electrons and 0.53 for holes (root mean square), with the largest misses on wide gaps. Their differences between two substrates under one metal beat predicting none, though for electrons only narrowly without the gaps of over 5 eV, but those between two metals on one substrate didn't: they were 0.44 eV off against 0.38, though 70% of those measured at 0.2 eV or more had the right sign. The works were compared with those of 62 pairs, mostly from liquid drops on ceramics or glass and then raised by 28% (the median by which the solid metals' calculated surface energies exceed their liquids' measured surface tensions), and were 0.76 J/m² too high on average, most of all on nitrides, SiC and diamond, and their differences were worse than predicting none (1.04 against 0.54 J/m²). The dipole is unchecked. Where two metals' barriers were calculated to differ by 0.65 eV or more, the measured difference was typically a third of that, so a ranking of metals is the calculation's, and may not hold in real contacts. The 25 electron barriers that were calculated at 0.6 eV or less, with 1.5 eV or more for holes, were 0.5 eV too low on average. About a fifth of the library was added after this comparison: most of its magnets, ordered alloys and semimetals, every crystal of over 24 atoms, and those with Pr, Nd or a noble gas. Eleven electron barriers with those metals, seven of them Cr's, were then 0.77 eV off, or 0.43 without Cr on BN, which was 2.2 eV too low. Three more were stopped unfinished.", "properties": {"electron barrier": {"bar": "missed, with an error in a change of substrate of 0.63 eV, against a bar of 0.40 and 1.31 for predicting no change", "least_change_taken_as_resolved": "0.65 eV"}, "hole barrier": {"bar": "missed, with an error in a change of substrate of 0.80 eV, against a bar of 0.40 and 1.71 for predicting no change", "least_change_taken_as_resolved": "0.8 eV"}}, "failed": {"a barrier's change between two metals on one substrate": "an error of 0.44 eV, against a bar of 0.40 and 0.38 for predicting no change", "work of separation": "an error in a change of 1.04 J/m², against a bar of 0.45 and 0.54 for predicting no change"}}, "known_limit": "Against measurements of liquid metals on crystals with a gap, this method's works of separation did worse than predicting no change. They are those of ideal, clean faces, and can be many times the measured ones, above all on diamond, SiC and nitrides. Our DFT code often warns that a k-mesh, which is shifted off Γ, lacks the crystal's symmetry. For 107 bulk crystals with that warning, the HSE06 gaps were within 0.1 eV of VASP's. Its effect on the slabs is untested.", "warnings": ["AlGa₃N₄ is a small ordered cell, which stands for a crystal whose mixed atoms are usually disordered. Its gap and band edges may differ from a random one's by a few tenths of an eV.", "Nothing tests how far the two crystals would react in time, or whether this interface could be grown. Other faces, endings or oxygen contents can give very different values."], "substrate": {"formula": "AlGa3N4", "space_group": "Cm", "lattice_lengths_A": [11.642, 3.161, 5.475], "face": "(010)", "cells_in_the_ending": 1, "outer_planes_before_relaxing": "AlGa₃N₄, AlGa₃N₄ at 1.6 Å", "on_the_relaxed_bare_face": "each element's outermost atom lies at a depth of 0.0 Å for N, 0.2 Å for Ga and 0.3 Å for Al", "hse06_gap_eV": 3.73, "r2scan_rvv10_gap_without_spin_orbit_coupling_eV": 2.87, "spin_orbit_coupling_included": true, "bare_ionisation_energy_eV": 6.68, "bare_electron_affinity_eV": 2.95}, "film": {"formula": "Ti2O", "space_group": "P-3m1", "lattice_lengths_A": [2.948, 2.948, 4.814], "face": "(10-10)", "cells_in_the_ending": 1, "outer_planes_before_relaxing": "Ti, Ti at 0.9 Å, O at 1.7 Å, Ti at 2.6 Å", "on_the_relaxed_bare_face": "each element's outermost atom lies at a depth of 0.0 Å for Ti and 1.7 Å for O", "note": "The lattice lengths are the unstrained crystal's, and the bare levels the strained film's.", "bare_work_function_eV": 3.7}, "fit": "4 cells of Ti₂O(10-10) on 1 of AlGa₃N₄(010), with [1-21-3] along [001], in 56.3 Å² and 156 atoms; the film is strained by +3.2% and −4.0% in the plane and +0.6% along its normal", "values": {"electron_barrier_eV": 1.08, "hole_barrier_eV": 2.65, "work_of_separation_J_per_m2": 3.58, "shortest_distance_across_A": 1.86, "interface_dipole_eV": -0.33}, "standard_errors": {}, "definitions": {"electron_barrier_eV": "The substrate's conduction edge less the Fermi level.", "hole_barrier_eV": "The Fermi level less the substrate's valence edge.", "work_of_separation_J_per_m2": "The energy to part the interface into two relaxed slabs, with the film still strained.", "shortest_distance_across_A": "The shortest distance between an atom of the substrate and one of the film.", "interface_dipole_eV": "How far joining raises the film's levels against the substrate's, from where a common vacuum level puts them."}, "search": ["the learned potential PET-MAD, with D3's dispersion, relaxed 64 placings of 2 pairs of endings, and has a work of separation of 3.60 J/m² for this one", "AlGa₃N₄ ends, before relaxing and in one cell of its face, in AlGa₃N₄, AlGa₃N₄ at 1.6 Å", "Ti₂O ends, before relaxing and in one cell of its face, in Ti, Ti at 0.9 Å, O at 1.7 Å, Ti at 2.6 Å", "AlGa₃N₄'s indices are on its ordered cell's axes, and its (010) is the (11-20) face of its parent wurtzite"], "other_endings": ["in the same DFT with Ti₂O ending in O, Ti at 0.9 Å, Ti at 1.7 Å, O at 2.6 Å, which ranks 1.76 J/m² behind: electron barrier 0.96 eV, hole barrier 2.77 eV, dipole +0.75 eV and work of separation 1.80 J/m², with a bare work function of 4.67 eV for Ti₂O and O–Al nearest across (its joined cell's furthest atom, of O, moved 0.71 Å)"], "bonding": "shortest distance across 1.86 Å (Ti–N, the film's atom first); contacts within 1.17 times their covalent radii and 0.7 Å of both atoms' shortest: Ti–N 10.7 per nm² at 1.86–2.42 Å, Ti–Ga 7.1 per nm² at 2.56–2.80 Å, Ti–Al 1.8 per nm² at 2.65 Å", "structure": {"cell_A": [[5.475, 0.0, 0.0], [0.001, 10.274, 0.0], [0.0, 0.0, 44.8]], "symbols": "Ga Ga Ga Al N N N N Ga Ga Ga Al N N N N Ga Ga Ga Al N N N N Ga Ga Ga Al N N N N Ga Ga Ga Al N N N N Ga Ga Ga Al N N N N Ga Ga Ga Al N N N N Ga Ga Ga Al N N N N Ga Ga Ga Al N N N N Ga Ga Ga Al N N N N Ga Ga Ga Al N N N N Ga Ga Ga Al N N N N O Ti Ti O Ti Ti O Ti Ti O Ti Ti O Ti Ti O Ti Ti O Ti Ti O Ti Ti O Ti Ti O Ti Ti O Ti Ti O Ti Ti O Ti Ti O Ti Ti O Ti Ti O Ti Ti O Ti Ti O Ti Ti O Ti Ti O Ti Ti", "substrate_atoms": 96, "positions_from_the_learned_potential_A": [[2.54, 5.03, 7.27], [1.08, 2.45, 7.29], [2.56, 10.17, 7.27], [1.09, 7.61, 7.31], [2.76, 3.22, 7.13], [0.88, 0.65, 7.02], [2.71, 8.36, 7.08], [0.9, 5.85, 7.06], [5.45, 0.0, 8.59], [3.67, 7.72, 8.6], [5.46, 5.15, 8.59], [3.66, 2.59, 8.62], [0.04, 8.32, 8.66], [3.65, 5.78, 8.63], [5.44, 3.2, 8.64], [3.65, 0.69, 8.63], [2.73, 5.14, 10.24], [0.92, 2.58, 10.25], [2.74, 0.01, 10.25], [0.92, 7.72, 10.25], [2.78, 3.17, 10.23], [0.9, 0.63, 10.21], [2.71, 8.34, 10.22], [0.91, 5.81, 10.22], [5.48, 10.27, 11.8], [3.65, 7.72, 11.8], [0.01, 5.16, 11.8], [3.65, 2.59, 11.8], [0.04, 8.31, 11.8], [3.65, 5.77, 11.8], [5.44, 3.21, 11.8], [3.66, 0.69, 11.8], [2.74, 5.14, 13.39], [0.91, 2.58, 13.39], [2.75, 0.02, 13.39], [0.92, 7.72, 13.39], [2.78, 3.17, 13.39], [0.91, 0.64, 13.39], [2.7, 8.34, 13.39], [0.92, 5.83, 13.39], [5.48, 10.27, 14.97], [3.65, 7.72, 14.97], [0.01, 5.16, 14.97], [3.65, 2.59, 14.97], [0.04, 8.31, 14.97], [3.65, 5.77, 14.97], [5.44, 3.21, 14.97], [3.66, 0.69, 14.97], [2.74, 5.14, 16.55], [0.91, 2.58, 16.55], [2.75, 0.02, 16.55], [0.92, 7.72, 16.55], [2.78, 3.17, 16.55], [0.91, 0.64, 16.55], [2.7, 8.34, 16.55], [0.92, 5.83, 16.55], [5.48, 10.27, 18.13], [3.65, 7.72, 18.13], [0.01, 5.16, 18.13], [3.65, 2.59, 18.13], [0.04, 8.31, 18.13], [3.65, 5.77, 18.13], [5.44, 3.21, 18.13], [3.66, 0.69, 18.13], [2.73, 5.16, 19.73], [0.93, 2.59, 19.68], [2.75, 10.27, 19.66], [0.91, 7.72, 19.69], [2.78, 3.2, 19.69], [0.93, 0.65, 19.69], [2.7, 8.32, 19.73], [0.9, 5.82, 19.75], [0.02, 10.27, 21.25], [3.64, 7.71, 21.31], [5.44, 5.15, 21.31], [3.69, 2.59, 21.2], [0.02, 8.31, 21.25], [3.59, 5.77, 21.41], [5.47, 3.21, 21.29], [3.7, 0.69, 21.21], [2.64, 5.12, 22.98], [1.0, 2.6, 22.83], [2.79, 0.02, 22.74], [0.85, 7.73, 22.82], [2.83, 3.19, 22.77], [1.0, 0.68, 22.79], [2.64, 8.35, 22.87], [0.81, 5.83, 22.97], [0.26, 0.11, 24.42], [3.37, 8.19, 24.64], [5.25, 5.19, 24.53], [3.87, 2.55, 24.16], [5.38, 8.4, 24.24], [3.18, 5.15, 24.96], [0.13, 3.25, 24.46], [3.83, 0.7, 24.19], [0.8, 9.36, 37.78], [2.42, 8.58, 37.12], [5.08, 8.64, 36.36], [0.08, 0.28, 35.43], [3.3, 7.34, 34.58], [0.39, 7.33, 33.71], [0.86, 9.23, 32.89], [2.67, 8.58, 32.06], [5.26, 8.56, 31.17], [0.23, 0.23, 30.35], [3.45, 7.23, 29.56], [0.56, 7.21, 28.62], [1.01, 9.15, 27.83], [2.81, 8.47, 27.12], [0.05, 8.44, 26.11], [4.91, 1.65, 37.78], [1.05, 0.88, 37.12], [3.71, 0.93, 36.36], [4.19, 2.85, 35.43], [1.93, 9.91, 34.58], [4.5, 9.89, 33.71], [4.97, 1.53, 32.89], [1.3, 0.88, 32.06], [3.88, 0.85, 31.18], [4.32, 2.77, 30.33], [2.06, 9.84, 29.56], [4.65, 9.79, 28.66], [4.98, 1.45, 27.74], [1.25, 0.75, 27.02], [3.78, 0.68, 26.11], [3.54, 4.22, 37.78], [5.15, 3.44, 37.12], [2.34, 3.5, 36.36], [2.82, 5.42, 35.43], [0.56, 2.21, 34.58], [3.13, 2.19, 33.71], [3.6, 4.1, 32.89], [5.41, 3.44, 32.06], [2.49, 3.42, 31.15], [2.95, 5.31, 30.32], [0.65, 2.15, 29.45], [3.23, 2.08, 28.63], [3.72, 4.0, 27.77], [5.27, 3.19, 26.46], [2.43, 3.44, 26.23], [2.17, 6.79, 37.78], [3.79, 6.01, 37.12], [0.97, 6.07, 36.36], [1.45, 7.99, 35.43], [4.67, 4.77, 34.58], [1.76, 4.76, 33.71], [2.23, 6.66, 32.89], [4.04, 6.01, 32.06], [1.13, 5.98, 31.14], [1.61, 7.9, 30.35], [4.77, 4.66, 29.47], [1.84, 4.68, 28.56], [2.44, 6.56, 27.84], [4.27, 5.85, 26.89], [1.71, 6.12, 26.0]], "relaxed_positions_A": [[2.54, 5.03, 7.27], [1.08, 2.45, 7.29], [2.56, 10.17, 7.27], [1.09, 7.61, 7.31], [2.76, 3.22, 7.13], [0.88, 0.65, 7.02], [2.71, 8.36, 7.08], [0.9, 5.85, 7.06], [5.45, 0.0, 8.59], [3.67, 7.72, 8.6], [5.46, 5.15, 8.59], [3.66, 2.59, 8.62], [0.04, 8.32, 8.66], [3.65, 5.78, 8.63], [5.44, 3.2, 8.64], [3.65, 0.69, 8.63], [2.73, 5.14, 10.24], [0.92, 2.58, 10.25], [2.74, 0.01, 10.25], [0.92, 7.72, 10.25], [2.78, 3.17, 10.23], [0.9, 0.63, 10.21], [2.71, 8.34, 10.22], [0.91, 5.81, 10.22], [5.48, 10.27, 11.8], [3.65, 7.72, 11.8], [0.01, 5.16, 11.8], [3.65, 2.59, 11.8], [0.04, 8.31, 11.8], [3.65, 5.77, 11.8], [5.44, 3.21, 11.8], [3.66, 0.69, 11.8], [2.74, 5.14, 13.39], [0.91, 2.58, 13.39], [2.75, 0.02, 13.39], [0.92, 7.72, 13.39], [2.78, 3.17, 13.39], [0.91, 0.64, 13.39], [2.7, 8.34, 13.39], [0.92, 5.83, 13.39], [5.48, 10.27, 14.97], [3.65, 7.72, 14.97], [0.01, 5.16, 14.97], [3.65, 2.59, 14.97], [0.04, 8.31, 14.97], [3.65, 5.77, 14.97], [5.44, 3.21, 14.97], [3.66, 0.69, 14.97], [2.74, 5.14, 16.55], [0.91, 2.58, 16.55], [2.75, 0.02, 16.55], [0.92, 7.72, 16.55], [2.78, 3.17, 16.55], [0.91, 0.64, 16.55], [2.7, 8.34, 16.55], [0.92, 5.83, 16.55], [5.48, 10.27, 18.13], [3.65, 7.72, 18.13], [0.01, 5.16, 18.13], [3.65, 2.59, 18.13], [0.04, 8.31, 18.13], [3.65, 5.77, 18.13], [5.44, 3.21, 18.13], [3.66, 0.69, 18.13], [2.72, 5.16, 19.74], [0.92, 2.58, 19.7], [2.75, 10.28, 19.68], [0.91, 7.72, 19.7], [2.77, 3.2, 19.68], [0.93, 0.64, 19.69], [2.7, 8.32, 19.72], [0.89, 5.82, 19.73], [0.03, 10.28, 21.27], [3.64, 7.72, 21.33], [5.43, 5.16, 21.32], [3.67, 2.59, 21.21], [0.02, 8.32, 21.25], [3.58, 5.78, 21.4], [5.45, 3.22, 21.27], [3.7, 0.7, 21.2], [2.62, 5.13, 23.01], [0.96, 2.61, 22.85], [2.81, 0.03, 22.77], [0.85, 7.74, 22.84], [2.79, 3.21, 22.76], [1.01, 0.69, 22.79], [2.65, 8.35, 22.87], [0.79, 5.84, 22.95], [0.33, 0.16, 24.49], [3.38, 8.19, 24.67], [5.24, 5.2, 24.54], [3.77, 2.58, 24.21], [5.38, 8.42, 24.26], [3.16, 5.24, 24.95], [0.06, 3.25, 24.43], [3.86, 0.71, 24.19], [0.85, 9.34, 37.81], [2.47, 8.56, 37.15], [5.13, 8.62, 36.4], [0.14, 0.26, 35.47], [3.35, 7.33, 34.62], [0.45, 7.31, 33.75], [0.91, 9.22, 32.92], [2.72, 8.56, 32.1], [5.29, 8.52, 31.21], [0.26, 0.2, 30.38], [3.49, 7.23, 29.58], [0.56, 7.2, 28.65], [1.02, 9.13, 27.86], [2.84, 8.48, 27.15], [0.06, 8.42, 26.12], [4.96, 1.63, 37.81], [1.1, 0.86, 37.15], [3.76, 0.91, 36.4], [4.24, 2.83, 35.47], [1.99, 9.89, 34.62], [4.55, 9.88, 33.75], [5.02, 1.51, 32.92], [1.35, 0.86, 32.1], [3.92, 0.82, 31.2], [4.37, 2.75, 30.35], [2.09, 9.83, 29.58], [4.67, 9.78, 28.66], [5.02, 1.42, 27.76], [1.3, 0.75, 27.05], [3.8, 0.67, 26.09], [3.59, 4.2, 37.81], [5.21, 3.43, 37.15], [2.39, 3.48, 36.4], [2.88, 5.4, 35.47], [0.62, 2.19, 34.62], [3.18, 2.17, 33.75], [3.65, 4.08, 32.92], [5.46, 3.43, 32.1], [2.53, 3.39, 31.18], [3.0, 5.3, 30.36], [0.72, 2.14, 29.47], [3.29, 2.06, 28.64], [3.78, 3.99, 27.82], [5.33, 3.14, 26.44], [2.44, 3.4, 26.34], [2.22, 6.77, 37.81], [3.84, 6.0, 37.15], [1.02, 6.05, 36.4], [1.51, 7.97, 35.47], [4.72, 4.76, 34.62], [1.82, 4.74, 33.75], [2.28, 6.65, 32.92], [4.09, 6.0, 32.1], [1.17, 5.94, 31.18], [1.64, 7.88, 30.38], [4.82, 4.66, 29.49], [1.91, 4.67, 28.6], [2.46, 6.57, 27.87], [4.27, 5.84, 26.9], [1.69, 6.06, 26.08]], "largest_force_eV_per_A": 0.059}, "run_times": ["structure search with the learned potential PET-MAD and D3 (156 atoms): 340 s on 16 vCPUs (AMD EPYC).", "r²SCAN+rVV10 potentials and edges of a bulk crystal in our DFT code (8 atoms): 8 s on 16 vCPUs (Intel Xeon).", "HSE06 band edges of a bulk crystal in our DFT code (8 atoms): 14 s on 16 vCPUs (Intel Xeon).", "r²SCAN+rVV10 relaxation of a slab in our DFT code, 5 runs (60 to 156 atoms): 87 to 857 s each on 16 vCPUs (Intel Xeon).", "r²SCAN+rVV10 single point of a slab in our DFT code, 5 runs (60 to 156 atoms): 91 to 436 s each on 16 vCPUs (Intel Xeon)."]}